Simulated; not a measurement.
{"subject": "Diffusion of Mg along the Σ19 (331)[1-10] symmetric tilt boundary of Al (fcc)", "series": ["Solutes and the host's own atoms diffusing along the Σ19 (331)[1-10] symmetric tilt boundary of Al (fcc), in which the moving element changes", "Diffusion of Mg along grain boundaries of Al (fcc), in which the boundary changes", "Diffusion of Mg along the Σ19 (331)[1-10] symmetric tilt boundary of metals, in which the host changes"], "method": "Plane-wave PAW r²SCAN, at a cutoff of 300 eV, with no spin–orbit coupling, zero-point energy, tunnelling or entropy. The periodic cell has 150 sites and one defect, 9.4 Å from its images. Its size is fixed, as are the atoms at its second boundary, 14.2 Å away. The perfect crystal's cell has 108 sites, and meshes that are about as dense. A learned potential proposed the defect's forms and the hops between them, some of several atoms at once, within about 4.5 Å of the boundary. An optimiser of ours then relaxed on r²SCAN's forces the forms that might be lowest, and the forms and saddles of the lowest routes, aiming at 0.03 eV/Å, on 4 k-points and with a Gaussian smearing of 0.25 eV. Those runs had no spin. It passed by those of the host's hops that the potential, corrected by the case's DFT results, put about 0.3 eV or more under their route's top. Hops in which atoms pass from site to site in a ring round the cell were left out. Each relaxed hop was traced from end to end, in steps that move no atom by more than about 1 Å, so a short one may have no points but its ends and its top. No frequencies were calculated. Each energy is a single point on 22 k-points, with a search for lower electronic states, extrapolated from a smearing of 0.15 eV. There the program solves a few k-points and interpolates to the rest, and the search's trials take a coarser mesh. The other methods are such single points on r²SCAN's deciding structures, on 22 k-points, scaled to their own volume of Al: PBEsol (300 eV, lengths × 1.0048) and RPBE (300 eV, lengths × 1.0177). Lengths, charges and moments are r²SCAN's. A route is a chain of hops that carries Mg on without end, at least partly along the named direction, and its migration barrier is its highest point over that defect's lowest form. A guest and its vacancy or extra atom travel together, within about half the cell's width, so routes on which they part are left out. Each activation energy counts from the lowest state in its own cell, so where the boundary binds the mover it can have a higher one than the crystal and still carry more. An activation energy adds the cost of forming that defect from the lowest state of Mg in the same cell, with the host's atoms taken from or given to the perfect crystal.", "known_errors": "In random cases without a gap, a second search, twice as hard and on another potential, changed the easiest direction's value by 0.03 eV on average (2% of the mean value), and by over 0.1 eV in 4 of 32, and the other direction's by 0.02 eV on average (1% of the mean value), and by over 0.1 eV in 3 of 32. In tests, mostly of metals' grain boundaries, a new search in a cell of about twice the area changed the easiest direction's value by 0.15 eV on average (8% of the mean value), and by over 0.1 eV in 7 of 12, and the other direction's by 0.13 eV on average (6% of the mean value), and by over 0.1 eV in 3 of 11. One ordered boundary or interface at 0 K isn't a real one, which is more disordered and has many routes.", "lab_check": "This sort missed its lab check, of activation energies in metals. Differences between guests in one metal were off by 0.41 eV, or 148% of their measured size. Differences between metals' self-diffusion were off by 0.50 eV, or 54% of their measured size. Most guests' measurements are of the triple product, which includes segregation, and were compared with the route's top over the guest in the perfect crystal. The median of three of our higher-energy boundaries stood for a polycrystal. Each was taken in its easiest direction, though a real polycrystal needs the harder ones too.", "clean_boundary": {"method": "r²SCAN", "crystal": "fcc", "sigma": 19, "disorientation_deg": 26.53, "energy_J_m2": 0.6, "excess_volume_A": 0.47, "work_of_separation_J_m2": 1.59, "roomiest_hole_radius_A": 2.24, "roomiest_hole_radius_in_the_bulk_A": 2.0, "repeat_in_coincidence_cells": 1, "found_by": "A search of 1,290 trials on interatomic potentials, ranked by the learned PET-MAD, varied the grains' slide, the boundary's number of atoms and its repeat, at the crystal's composition. r²SCAN relaxed the lowest candidates, and this is the lowest of those that ended soundly, or the simplest that ties with it. Another form lies within 3% of its energy."}, "doubts": ["Some of these results are doubtful; see the notes after them."], "in_the_perfect_crystal": [{"defect": "Mg on a site", "searched": {"PET-MAD": {"starts": 5, "forms": 1}, "r²SCAN": {"forms": 1}}, "forms": [{"form": "A", "Mg": {"neighbours_A": {"Al": [2.85, 2.85, 2.85, 2.85, 2.85, 2.86, 2.86, 2.86, 2.86, 2.86, 2.86, 2.86]}, "next_atom_beyond_those_A": 3.99, "Voronoi_volume_A3": 16.5, "from_the_nearest_Al_site_A": 0.0}, "over_the_lowest_form_eV": {"r²SCAN": 0.0}}], "lowest_form_over_the_lowest_state_of_Mg_here_eV": {"r²SCAN": 0.0, "PBEsol": 0.0, "RPBE": 0.0}}, {"defect": "Mg in place of Al, with one Al vacancy", "searched": {"PET-MAD": {"starts": 20, "forms": 7, "paths": 21}, "r²SCAN": {"forms": 7, "paths": 2, "further_tops_looked_at": 7}}, "forms": [{"form": "A", "Mg": {"neighbours_A": {"Al": [2.85, 2.85, 2.85, 2.85, 2.86, 2.86, 2.86, 2.86, 2.86, 2.86, 2.87, 2.89]}, "next_atom_beyond_those_A": 3.98, "Voronoi_volume_A3": 16.5, "from_the_nearest_Al_site_A": 0.02}, "emptiest_Al_site_before_it_was_emptied": {"neighbours_A": {"Al": [2.82, 2.82, 2.82, 2.82, 2.82, 2.82, 2.82, 2.82, 2.82, 2.82, 2.82, 2.82]}, "next_atom_beyond_those_A": 3.99, "Voronoi_volume_A3": 15.9}, "nearest_atom_to_that_site_now_A": 2.74, "Mg_to_that_A": 5.63, "over_the_lowest_form_eV": {"r²SCAN": 0.0}}, {"form": "B", "Mg": {"neighbours_A": {"Al": [2.85, 2.85, 2.85, 2.85, 2.85, 2.86, 2.86, 2.86, 2.86, 2.86, 2.86, 2.86]}, "next_atom_beyond_those_A": 3.98, "Voronoi_volume_A3": 16.5, "from_the_nearest_Al_site_A": 0.01}, "emptiest_Al_site_before_it_was_emptied": {"neighbours_A": {"Al": [2.82, 2.82, 2.82, 2.82, 2.82, 2.82, 2.82, 2.82, 2.82, 2.82, 2.82, 2.82]}, "next_atom_beyond_those_A": 3.99, "Voronoi_volume_A3": 15.9}, "nearest_atom_to_that_site_now_A": 2.78, "Mg_to_that_A": 3.99, "over_the_lowest_form_eV": {"r²SCAN": 0.01}}, {"form": "C", "Mg": {"neighbours_A": {"Al": [2.81, 2.81, 2.82, 2.82, 2.84, 2.85, 2.9, 2.9, 2.9, 2.91, 2.94]}, "next_atom_beyond_those_A": 3.84, "Voronoi_volume_A3": 18.0, "from_the_nearest_Al_site_A": 0.12}, "emptiest_Al_site_before_it_was_emptied": {"neighbours_A": {"Al": [2.82, 2.82, 2.82, 2.82, 2.82, 2.82, 2.82, 2.82, 2.82, 2.82, 2.82, 2.82]}, "next_atom_beyond_those_A": 3.99, "Voronoi_volume_A3": 15.9}, "nearest_atom_to_that_site_now_A": 2.7, "Mg_to_that_A": 2.7, "over_the_lowest_form_eV": {"r²SCAN": 0.02}}, {"form": "D", "Mg": {"neighbours_A": {"Al": [2.85, 2.85, 2.85, 2.86, 2.86, 2.86, 2.86, 2.86, 2.86, 2.86, 2.86, 2.86]}, "next_atom_beyond_those_A": 3.99, "Voronoi_volume_A3": 16.5, "from_the_nearest_Al_site_A": 0.0}, "emptiest_Al_site_before_it_was_emptied": {"neighbours_A": {"Al": [2.82, 2.82, 2.82, 2.82, 2.82, 2.82, 2.82, 2.82, 2.82, 2.82, 2.82, 2.82]}, "next_atom_beyond_those_A": 3.99, "Voronoi_volume_A3": 15.9}, "nearest_atom_to_that_site_now_A": 2.78, "Mg_to_that_A": 6.31, "over_the_lowest_form_eV": {"r²SCAN": 0.04}}], "lowest_form_over_the_lowest_state_of_Mg_here_eV": {"r²SCAN": 0.72, "PBEsol": 0.75, "RPBE": 0.63}, "main_hops": [{"hop": 1, "between_forms": ["C", "C"], "atoms_that_move_A": [["Mg", 2.58]], "Mg_at_the_top": {"neighbours_A": {"Al": [2.65, 2.66, 2.66, 2.66, 3.09, 3.09, 3.09, 3.09]}, "next_atom_beyond_those_A": 3.68, "Voronoi_volume_A3": 20.6}, "top_over_its_two_ends_eV": {"r²SCAN": [0.61, 0.61]}, "top_over_the_lowest_form_eV": {"r²SCAN": 0.63}}, {"hop": 2, "between_forms": ["C", "B"], "atoms_that_move_A": [["Al", 2.71]], "Al_at_the_top": {"neighbours_A": {"Al": [2.58, 2.58, 2.6, 2.6, 3.02, 3.05, 3.1], "Mg": [3.04]}, "next_atom_beyond_those_A": 3.67, "Voronoi_volume_A3": 20.0}, "top_over_its_two_ends_eV": {"r²SCAN": [0.7, 0.71]}, "top_over_the_lowest_form_eV": {"r²SCAN": 0.72}}], "lowest_route_in_any_direction": {"hops_in_a_repeat": 7, "repeat_A": 2.83, "highest_hop": 2, "migration_barrier_eV": {"r²SCAN": 0.72, "PBEsol": 0.58, "RPBE": 0.55}}}, {"defect": "Mg as an interstitial, or on a site beside an interstitial Al atom", "not_calculated": "The learned potential put this defect's forms, and any routes that it found, over 1 eV above another's."}], "at_the_boundary": [{"defect": "Mg on a site", "searched": {"PET-MAD": {"starts": 21, "forms": 5}, "r²SCAN": {"forms": 3}}, "forms": [{"form": "A", "Mg": {"height_A": 0.0, "neighbours_A": {"Al": [2.87, 2.87, 2.94, 2.94, 2.94, 2.94, 2.99, 2.99, 2.99, 2.99, 3.07, 3.07]}, "next_atom_beyond_those_A": 4.09, "Voronoi_volume_A3": 18.9, "from_the_nearest_Al_site_A": 0.07}, "over_the_lowest_form_eV": {"r²SCAN": 0.0}}], "lowest_form_over_the_lowest_state_of_Mg_here_eV": {"r²SCAN": 0.0, "PBEsol": 0.0, "RPBE": 0.0}}, {"defect": "Mg in place of Al, with one Al vacancy", "searched": {"PET-MAD": {"starts": 110, "forms": 101, "paths": 361}, "r²SCAN": {"forms": 18, "paths": 18, "further_tops_looked_at": 12}}, "forms": [{"form": "A", "Mg": {"height_A": 0.0, "neighbours_A": {"Al": [3.0, 3.0, 3.04, 3.04, 3.04, 3.04, 3.1, 3.1, 3.1, 3.1, 3.53, 3.77, 3.78, 3.79, 3.8, 3.8, 3.8]}, "next_atom_beyond_those_A": 4.55, "Voronoi_volume_A3": 22.1, "from_the_nearest_Al_site_A": 1.35}, "emptiest_Al_site_before_it_was_emptied": {"height_A": 1.3, "neighbours_A": {"Al": [2.59, 2.72, 2.74, 2.74, 2.78, 2.78, 2.82, 2.82, 2.93, 2.93]}, "next_atom_beyond_those_A": 3.83, "Voronoi_volume_A3": 16.9}, "nearest_atom_to_that_site_now_A": 1.35, "Mg_to_that_A": 1.35, "over_the_lowest_form_eV": {"r²SCAN": 0.0}}, {"form": "B", "Mg": {"height_A": 0.04, "neighbours_A": {"Al": [2.85, 2.89, 2.91, 2.92, 2.95, 2.95, 2.96, 2.96, 2.97, 3.0, 3.05]}, "next_atom_beyond_those_A": 4.02, "Voronoi_volume_A3": 19.5, "from_the_nearest_Al_site_A": 0.05}, "emptiest_Al_site_before_it_was_emptied": {"height_A": 1.3, "neighbours_A": {"Al": [2.59, 2.72, 2.74, 2.74, 2.78, 2.78, 2.82, 2.82, 2.93, 2.93]}, "next_atom_beyond_those_A": 3.83, "Voronoi_volume_A3": 16.9}, "nearest_atom_to_that_site_now_A": 2.34, "Mg_to_that_A": 2.93, "over_the_lowest_form_eV": {"r²SCAN": 0.39}}, {"form": "C", "Mg": {"height_A": 1.18, "neighbours_A": {"Al": [2.63, 2.78, 2.78, 2.81, 2.91, 2.94, 2.96, 3.05, 3.08, 3.32]}, "next_atom_beyond_those_A": 3.64, "Voronoi_volume_A3": 19.8, "from_the_nearest_Al_site_A": 0.33}, "emptiest_Al_site_before_it_was_emptied": {"height_A": 1.3, "neighbours_A": {"Al": [2.59, 2.72, 2.74, 2.74, 2.78, 2.78, 2.82, 2.82, 2.93, 2.93]}, "next_atom_beyond_those_A": 3.83, "Voronoi_volume_A3": 16.9}, "nearest_atom_to_that_site_now_A": 2.31, "Mg_to_that_A": 2.53, "over_the_lowest_form_eV": {"r²SCAN": 0.66}}, {"form": "D", "Mg": {"height_A": 1.13, "neighbours_A": {"Al": [2.61, 2.79, 2.82, 2.82, 2.84, 2.87, 2.89, 2.94, 3.01, 3.01]}, "next_atom_beyond_those_A": 3.68, "Voronoi_volume_A3": 18.2, "from_the_nearest_Al_site_A": 0.22}, "emptiest_Al_site_before_it_was_emptied": {"height_A": 1.3, "neighbours_A": {"Al": [2.59, 2.72, 2.74, 2.74, 2.78, 2.78, 2.82, 2.82, 2.93, 2.93]}, "next_atom_beyond_those_A": 3.83, "Voronoi_volume_A3": 16.9}, "nearest_atom_to_that_site_now_A": 1.97, "Mg_to_that_A": 3.75, "over_the_lowest_form_eV": {"r²SCAN": 0.74}}, {"form": "E", "Mg": {"height_A": 1.18, "neighbours_A": {"Al": [2.64, 2.8, 2.83, 2.87, 2.89, 2.89, 2.89, 2.94, 3.01, 3.02]}, "next_atom_beyond_those_A": 3.69, "Voronoi_volume_A3": 18.8, "from_the_nearest_Al_site_A": 0.17}, "emptiest_Al_site_before_it_was_emptied": {"height_A": 2.97, "neighbours_A": {"Al": [2.74, 2.74, 2.8, 2.8, 2.82, 2.82, 2.82, 2.82, 2.83, 2.89, 2.89, 3.03]}, "next_atom_beyond_those_A": 3.94, "Voronoi_volume_A3": 16.0}, "nearest_atom_to_that_site_now_A": 2.57, "Mg_to_that_A": 4.94, "over_the_lowest_form_eV": {"r²SCAN": 0.82}}, {"form": "F", "Mg": {"height_A": 1.13, "neighbours_A": {"Al": [2.64, 2.8, 2.84, 2.87, 2.87, 2.88, 2.96, 2.96, 3.0, 3.33]}, "next_atom_beyond_those_A": 3.77, "Voronoi_volume_A3": 20.1, "from_the_nearest_Al_site_A": 0.29}, "emptiest_Al_site_before_it_was_emptied": {"height_A": 0.0, "neighbours_A": {"Al": [2.82, 2.82, 2.89, 2.89, 2.89, 2.89, 2.93, 2.93, 2.93, 2.93, 3.03, 3.03]}, "next_atom_beyond_those_A": 4.14, "Voronoi_volume_A3": 17.8}, "nearest_atom_to_that_site_now_A": 2.69, "Mg_to_that_A": 2.7, "over_the_lowest_form_eV": {"r²SCAN": 0.93}}], "lowest_form_over_the_lowest_state_of_Mg_here_eV": {"r²SCAN": 0.22, "PBEsol": 0.17, "RPBE": 0.16}, "main_hops": [{"hop": 1, "between_forms": ["one that isn't listed", "C"], "atoms_that_move_A": [["Mg", 2.46], ["Al", 1.6]], "Mg_at_the_top": {"height_A": 1.12, "neighbours_A": {"Al": [2.63, 2.72, 2.78, 2.78, 2.87, 3.04, 3.04]}, "next_atom_beyond_those_A": 3.53, "Voronoi_volume_A3": 21.6}, "top_over_the_lowest_form_eV": {"r²SCAN": 0.85}}, {"hop": 2, "between_forms": ["D", "A"], "atoms_that_move_A": [["Al", 2.8], ["Mg", 1.16]], "Mg_at_the_top": {"height_A": 0.95, "neighbours_A": {"Al": [2.69, 2.82, 2.83, 2.9, 2.9, 2.91, 2.95, 2.98, 2.98, 3.09, 3.22]}, "next_atom_beyond_those_A": 3.63, "Voronoi_volume_A3": 18.8}, "top_over_its_two_ends_eV": {"r²SCAN": [0.12, 0.86]}, "top_over_the_lowest_form_eV": {"r²SCAN": 0.86}}, {"hop": 3, "between_forms": ["one that isn't listed", "one that isn't listed"], "atoms_that_move_A": [["Al", 2.95], ["Mg", 2.39]], "Mg_at_the_top": {"height_A": 1.19, "neighbours_A": {"Al": [2.67, 2.8, 2.82, 2.83, 2.84, 2.94, 2.97, 2.98, 2.98, 3.17, 3.37]}, "next_atom_beyond_those_A": 3.81, "Voronoi_volume_A3": 18.7}, "top_over_the_lowest_form_eV": {"r²SCAN": 1.14}}, {"hop": 4, "between_forms": ["B", "F"], "atoms_that_move_A": [["Mg", 2.7]], "Mg_at_the_top": {"height_A": 0.81, "neighbours_A": {"Al": [2.65, 2.65, 2.8, 2.8, 2.92, 2.95, 3.02, 3.3]}, "next_atom_beyond_those_A": 3.44, "Voronoi_volume_A3": 21.3}, "top_over_its_two_ends_eV": {"r²SCAN": [0.77, 0.22]}, "top_over_the_lowest_form_eV": {"r²SCAN": 1.15}}, {"hop": 5, "between_forms": ["one that isn't listed", "one that isn't listed"], "atoms_that_move_A": [["Al", 2.85]], "Al_at_the_top": {"height_A": 0.33, "neighbours_A": {"Al": [2.69, 2.78, 2.8, 2.82, 2.96, 3.06, 3.07, 3.29, 3.38]}, "next_atom_beyond_those_A": 3.64, "Voronoi_volume_A3": 22.0}, "top_over_the_lowest_form_eV": {"r²SCAN": 1.19}}, {"hop": 6, "between_forms": ["C", "E"], "atoms_that_move_A": [["Al", 2.52]], "Al_at_the_top": {"height_A": 2.08, "neighbours_A": {"Al": [2.62, 2.64, 2.68, 2.71, 2.85, 3.07, 3.27]}, "next_atom_beyond_those_A": 3.32, "Voronoi_volume_A3": 19.9}, "top_over_its_two_ends_eV": {"r²SCAN": [0.54, 0.38]}, "top_over_the_lowest_form_eV": {"r²SCAN": 1.19}}], "lowest_route_along_[1-10]": {"hops_in_a_repeat": 6, "repeat_A": {"[1-10]": 2.82, "[11-6]": 0.0}, "highest_hop": 2, "migration_barrier_eV": {"r²SCAN": 0.86, "PBEsol": 0.81, "RPBE": 0.77}}, "lowest_route_along_[11-6]": {"highest_hop": 6, "migration_barrier_eV": {"r²SCAN": 1.19, "PBEsol": 1.1, "RPBE": 1.01}}}, {"defect": "Mg as an interstitial, or on a site beside an interstitial Al atom", "searched": {"PET-MAD": {"starts": 124, "forms": 52, "paths": 941}, "r²SCAN": {"forms": 11, "paths": 6, "further_tops_looked_at": 37}}, "forms": [{"form": "A", "Mg": {"height_A": 0.0, "neighbours_A": {"Al": [2.87, 2.88, 2.94, 2.99, 2.99, 3.0, 3.0, 3.0, 3.0, 3.1, 3.1, 3.14, 3.14]}, "next_atom_beyond_those_A": 4.07, "Voronoi_volume_A3": 19.2, "from_the_nearest_Al_site_A": 0.08}, "Al_atom_farthest_off_a_site": {"height_A": 0.0, "neighbours_A": {"Al": [2.52, 2.53, 2.57, 2.57, 2.64, 2.9, 2.9, 2.97, 2.98], "Mg": [2.87]}, "next_atom_beyond_those_A": 4.03, "Voronoi_volume_A3": 15.6, "from_the_nearest_Al_site_A": 2.08}, "Mg_to_that_A": 2.87, "host_atoms_well_off_their_sites": 1, "over_the_lowest_form_eV": {"r²SCAN": 0.0}}, {"form": "B", "Mg": {"height_A": 0.0, "neighbours_A": {"Al": [2.86, 2.89, 2.91, 2.91, 2.94, 2.94, 2.95, 2.95, 3.04, 3.04, 3.15, 3.16]}, "next_atom_beyond_those_A": 3.93, "Voronoi_volume_A3": 19.1, "from_the_nearest_Al_site_A": 0.2}, "Al_atom_farthest_off_a_site": {"height_A": 0.0, "neighbours_A": {"Al": [2.5, 2.51, 2.59, 2.59, 2.67, 2.77, 2.8, 2.8, 3.1, 3.11]}, "next_atom_beyond_those_A": 3.83, "Voronoi_volume_A3": 15.5, "from_the_nearest_Al_site_A": 2.05}, "Mg_to_that_A": 4.83, "host_atoms_well_off_their_sites": 1, "over_the_lowest_form_eV": {"r²SCAN": 0.1}}, {"form": "C", "Mg": {"height_A": 0.0, "neighbours_A": {"Al": [2.85, 2.88, 2.93, 2.93, 2.94, 2.94, 2.99, 2.99, 3.03, 3.04, 3.11, 3.11]}, "next_atom_beyond_those_A": 4.01, "Voronoi_volume_A3": 19.1, "from_the_nearest_Al_site_A": 0.12}, "Al_atom_farthest_off_a_site": {"height_A": 0.0, "neighbours_A": {"Al": [2.5, 2.5, 2.62, 2.62, 2.69, 2.74, 2.74, 2.79]}, "next_atom_beyond_those_A": 3.23, "Voronoi_volume_A3": 15.7, "from_the_nearest_Al_site_A": 2.03}, "Mg_to_that_A": 4.05, "host_atoms_well_off_their_sites": 1, "over_the_lowest_form_eV": {"r²SCAN": 0.11}}, {"form": "D", "Mg": {"height_A": 1.24, "neighbours_A": {"Al": [2.69, 2.84, 2.84, 2.85, 2.86, 2.87, 2.88, 2.9, 2.95, 2.96, 3.06]}, "next_atom_beyond_those_A": 3.65, "Voronoi_volume_A3": 17.9, "from_the_nearest_Al_site_A": 0.06}, "Al_atom_farthest_off_a_site": {"height_A": 0.01, "neighbours_A": {"Al": [2.51, 2.53, 2.59, 2.6, 2.62, 2.86, 2.88, 2.99, 3.05], "Mg": [2.88]}, "next_atom_beyond_those_A": 3.85, "Voronoi_volume_A3": 15.7, "from_the_nearest_Al_site_A": 2.06}, "Mg_to_that_A": 2.88, "host_atoms_well_off_their_sites": 1, "over_the_lowest_form_eV": {"r²SCAN": 0.44}}, {"form": "E", "Mg": {"height_A": 0.03, "neighbours_A": {"Al": [2.89, 2.92, 2.93, 2.93, 2.96, 2.99, 3.0, 3.06, 3.12, 3.15, 3.16, 3.19]}, "next_atom_beyond_those_A": 3.82, "Voronoi_volume_A3": 20.2, "from_the_nearest_Al_site_A": 0.19}, "Al_atom_farthest_off_a_site": {"height_A": 0.19, "neighbours_A": {"Al": [2.52, 2.56, 2.63, 2.7, 2.72, 2.78, 2.93, 3.0, 3.01], "Mg": [3.12]}, "next_atom_beyond_those_A": 3.84, "Voronoi_volume_A3": 16.7, "from_the_nearest_Al_site_A": 1.97}, "Mg_to_that_A": 3.12, "host_atoms_well_off_their_sites": 3, "over_the_lowest_form_eV": {"r²SCAN": 0.64}}, {"form": "F", "Mg": {"height_A": 0.0, "neighbours_A": {"Al": [2.55, 2.55, 2.75, 2.76, 2.76, 2.77, 2.77, 2.77]}, "next_atom_beyond_those_A": 3.35, "Voronoi_volume_A3": 16.6, "from_the_nearest_Al_site_A": 1.98}, "over_the_lowest_form_eV": {"r²SCAN": 0.8}}], "lowest_form_over_the_lowest_state_of_Mg_here_eV": {"r²SCAN": 0.39, "PBEsol": 0.29, "RPBE": 0.28}, "main_hops": [{"hop": 1, "between_forms": ["E", "D"], "atoms_that_move_A": [["Al", 3.15], ["Mg", 3.07], ["Al", 1.48], ["Al", 1.3]], "Mg_at_the_top": {"height_A": 0.99, "neighbours_A": {"Al": [2.66, 2.71, 2.76, 2.8, 2.81, 2.87, 2.94, 3.06, 3.1, 3.21, 3.39]}, "next_atom_beyond_those_A": 3.82, "Voronoi_volume_A3": 18.4}, "top_over_its_two_ends_eV": {"r²SCAN": [0.33, 0.53]}, "top_over_the_lowest_form_eV": {"r²SCAN": 0.97}}, {"hop": 2, "between_forms": ["F", "C"], "atoms_that_move_A": [["Al", 2.79], ["Mg", 2.4], ["Al", 2.39]], "Mg_at_the_top": {"height_A": 0.14, "neighbours_A": {"Al": [2.63, 2.64, 2.7, 2.73, 2.75, 2.76, 2.76, 3.05, 3.16]}, "next_atom_beyond_those_A": 3.56, "Voronoi_volume_A3": 17.9}, "top_over_its_two_ends_eV": {"r²SCAN": [0.45, 1.14]}, "top_over_the_lowest_form_eV": {"r²SCAN": 1.25}}], "lowest_route_along_[1-10]": {"hops_in_a_repeat": 6, "repeat_A": {"[1-10]": 2.82, "[11-6]": 0.0}, "highest_hop": 1, "migration_barrier_eV": {"r²SCAN": 0.97, "PBEsol": 0.81, "RPBE": 0.77}}, "lowest_route_along_[11-6]": {"hops_in_a_repeat": 6, "repeat_A": {"[1-10]": 1.41, "[11-6]": 6.16}, "highest_hop": 2, "migration_barrier_eV": {"r²SCAN": 1.25, "PBEsol": 0.99, "RPBE": 0.98}}}], "result": {"in the perfect crystal": {"carried_in_r²SCAN_by": "Mg in place of Al, with one Al vacancy", "activation_energy_eV": {"r²SCAN": 1.44, "PBEsol": 1.33, "RPBE": 1.18}}, "along [1-10]": {"carried_in_r²SCAN_by": "Mg in place of Al, with one Al vacancy", "activation_energy_eV": {"r²SCAN": 1.08, "PBEsol": 0.99, "RPBE": 0.93}}, "along [11-6]": {"carried_in_r²SCAN_by": "Mg in place of Al, with one Al vacancy", "activation_energy_eV": {"r²SCAN": 1.42, "PBEsol": 1.27, "RPBE": 1.16}}, "segregation_energy_eV_negative_if_bound": {"r²SCAN": -0.27, "PBEsol": -0.21, "RPBE": -0.23}, "easiest_top_over_the_lowest_state_in_the_perfect_crystal_eV": {"r²SCAN": 0.81, "PBEsol": 0.77, "RPBE": 0.7}, "easiest_direction_less_the_perfect_crystal_eV": {"r²SCAN": -0.36, "PBEsol": -0.34, "RPBE": -0.25}, "agreement": "The methods agree on the sign. In r²SCAN, PBEsol and RPBE the activation energy is lower along the boundary. They span 0.11 eV, or 31% of the largest.", "with_the_segregation_energy_counted": {"about": "That difference plus the segregation energy is the change in the activation energy of the flux of Mg, while it's dilute and in equilibrium with the perfect crystal. A strongly bound one soon fills its sites, and then gains less.", "easiest_direction_less_the_perfect_crystal_eV": {"r²SCAN": -0.63, "PBEsol": -0.56, "RPBE": -0.48}, "agreement": "The methods agree on the sign. In r²SCAN, PBEsol and RPBE that flux has a lower activation energy along the boundary. They span 0.15 eV, or 24% of the largest."}, "log10_rates": {"about": "The common logarithm of (kT/h) exp(−E/kT), per second, with that activation energy as E. The prefactor is assumed, and entropies and correlation are left out, so it may be off by a few powers of ten.", "at_100_C": {"easiest direction": {"r²SCAN": -1.7, "PBEsol": -0.5, "RPBE": 0.3, "spread": 2.0}, "perfect crystal": {"r²SCAN": -6.6, "PBEsol": -5.1, "RPBE": -3.0, "spread": 3.6}}, "at_400_C": {"easiest direction": {"r²SCAN": 5.1, "PBEsol": 5.7, "RPBE": 6.2, "spread": 1.1}, "perfect crystal": {"r²SCAN": 2.4, "PBEsol": 3.2, "RPBE": 4.3, "spread": 1.9}}}}, "structures": {"of": "Mg in place of Al, with one Al vacancy, at the boundary, relaxed in r²SCAN", "cell_A": [[7.0616, -6.1562, 0.0], [7.0616, 6.1562, 0.0], [0.0, 0.0, 28.4413]], "boundary_at_z_A": 14.22, "symbols": "Al Al Al Al Al Al Al Al Al Al Al Al Al Al Al Al Al Al Al Al Al Al Al Al Al Al Al Al Al Al Al Al Al Al Al Al Al Al Al Al Al Al Al Al Al Al Al Al Al Al Al Al Al Al Al Al Al Al Al Al Al Al Al Al Al Al Al Al Al Al Al Al Al Al Al Al Al Al Al Al Al Al Al Al Al Al Al Al Al Al Al Al Al Al Al Al Al Al Al Al Al Al Al Al Al Al Al Al Al Al Al Al Al Al Al Al Al Al Al Al Al Al Al Al Al Al Al Al Al Al Al Al Al Al Al Al Al Al Al Al Al Al Al Al Al Al Al Al Mg", "lowest_form_A": [[1.41, 4.58, 0.0], [1.41, 0.63, 1.3], [0.0, 2.94, 1.92], [0.0, 2.94, 26.52], [1.41, 0.63, 27.14], [4.24, 4.58, 0.0], [4.24, 0.63, 1.3], [2.82, 2.94, 1.92], [2.82, 2.94, 26.52], [4.24, 0.63, 27.14], [7.06, 4.58, 0.0], [7.06, 0.63, 1.3], [5.65, 2.94, 1.92], [5.65, 2.94, 26.52], [7.06, 0.63, 27.14], [9.89, 4.58, 0.0], [9.89, 0.63, 1.3], [8.47, 2.94, 1.92], [8.47, 2.94, 26.52], [9.89, 0.63, 27.14], [12.71, 4.58, 0.0], [12.71, 0.63, 1.3], [11.3, 2.94, 1.92], [11.3, 2.94, 26.52], [12.71, 0.63, 27.14], [1.41, 5.14, 2.98], [1.41, 1.31, 3.94], [0.0, 3.56, 4.81], [1.42, 5.83, 5.75], [1.42, 1.96, 6.68], [0.01, 4.23, 7.61], [0.01, 0.34, 8.5], [1.42, 2.63, 9.45], [0.02, 4.88, 10.45], [0.02, 1.03, 11.26], [1.42, 3.24, 12.31], [0.02, 1.62, 14.22], [1.43, 3.24, 16.13], [0.02, 1.03, 17.18], [0.02, 4.88, 17.99], [1.42, 2.64, 18.99], [0.01, 0.34, 19.94], [0.01, 4.23, 20.84], [1.42, 1.96, 21.76], [1.42, 5.83, 22.69], [0.0, 3.56, 23.63], [1.41, 1.31, 24.5], [1.41, 5.14, 25.46], [4.24, 5.14, 2.98], [4.24, 1.31, 3.94], [2.83, 3.56, 4.8], [4.24, 5.84, 5.74], [4.25, 1.95, 6.68], [2.83, 4.22, 7.57], [2.84, 0.35, 8.51], [4.26, 2.61, 9.46], [2.83, 4.86, 10.31], [2.84, 1.04, 11.26], [4.26, 3.24, 12.3], [2.82, 5.54, 12.93], [2.86, 1.59, 14.22], [2.81, 5.55, 15.51], [4.26, 3.24, 16.14], [2.85, 1.04, 17.18], [2.83, 4.86, 18.13], [4.26, 2.61, 18.98], [2.84, 0.35, 19.93], [2.83, 4.22, 20.87], [4.25, 1.95, 21.76], [4.24, 5.84, 22.7], [2.83, 3.56, 23.64], [4.24, 1.31, 24.5], [4.24, 5.14, 25.46], [7.06, 5.14, 2.98], [7.06, 1.31, 3.94], [5.65, 3.55, 4.8], [7.07, 5.83, 5.74], [7.07, 1.95, 6.68], [5.66, 4.22, 7.57], [5.67, 0.34, 8.53], [7.07, 2.62, 9.44], [5.66, 4.87, 10.3], [5.7, 1.01, 11.31], [7.08, 3.25, 12.29], [5.66, 5.54, 12.93], [5.68, 1.64, 14.22], [5.66, 5.54, 15.51], [7.08, 3.25, 16.15], [5.7, 1.01, 17.13], [5.66, 4.87, 18.14], [7.08, 2.62, 19.0], [5.67, 0.34, 19.91], [5.66, 4.22, 20.87], [7.07, 1.95, 21.76], [7.07, 5.84, 22.7], [5.65, 3.55, 23.64], [7.06, 1.31, 24.5], [7.06, 5.14, 25.46], [9.89, 5.14, 2.98], [9.88, 1.31, 3.94], [8.48, 3.55, 4.8], [9.89, 5.84, 5.74], [9.89, 1.95, 6.69], [8.48, 4.22, 7.57], [8.48, 0.34, 8.53], [9.88, 2.61, 9.46], [8.49, 4.87, 10.3], [8.46, 1.01, 11.31], [9.91, 3.24, 12.3], [8.5, 5.55, 12.93], [8.49, 1.64, 14.22], [8.51, 5.55, 15.52], [9.91, 3.24, 16.14], [8.46, 1.01, 17.13], [8.49, 4.87, 18.14], [9.88, 2.61, 18.98], [8.48, 0.34, 19.91], [8.48, 4.22, 20.87], [9.89, 1.95, 21.75], [9.89, 5.84, 22.7], [8.48, 3.55, 23.64], [9.88, 1.31, 24.5], [9.89, 5.14, 25.46], [12.71, 5.14, 2.99], [12.71, 1.32, 3.94], [11.3, 3.56, 4.8], [12.72, 5.83, 5.75], [12.72, 1.96, 6.69], [11.31, 4.22, 7.57], [11.31, 0.35, 8.51], [12.73, 2.63, 9.45], [11.32, 4.86, 10.31], [11.32, 1.04, 11.26], [12.74, 3.24, 12.31], [11.35, 5.55, 12.94], [11.32, 1.58, 14.22], [11.35, 5.55, 15.51], [12.74, 3.24, 16.13], [11.32, 1.04, 17.18], [11.32, 4.86, 18.13], [12.73, 2.63, 18.99], [11.31, 0.35, 19.93], [11.31, 4.22, 20.87], [12.72, 1.96, 21.76], [12.72, 5.83, 22.69], [11.3, 3.56, 23.64], [12.71, 1.32, 24.5], [12.71, 5.14, 25.46], [0.02, 5.15, 14.22]], "top_of_the_easiest_route_A": [[1.41, 4.58, 0.0], [1.41, 0.63, 1.3], [0.0, 2.94, 1.92], [0.0, 2.94, 26.52], [1.41, 0.63, 27.14], [4.24, 4.58, 0.0], [4.24, 0.63, 1.3], [2.82, 2.94, 1.92], [2.82, 2.94, 26.52], [4.24, 0.63, 27.14], [7.06, 4.58, 0.0], [7.06, 0.63, 1.3], [5.65, 2.94, 1.92], [5.65, 2.94, 26.52], [7.06, 0.63, 27.14], [9.89, 4.58, 0.0], [9.89, 0.63, 1.3], [8.47, 2.94, 1.92], [8.47, 2.94, 26.52], [9.89, 0.63, 27.14], [12.71, 4.58, 0.0], [12.71, 0.63, 1.3], [11.3, 2.94, 1.92], [11.3, 2.94, 26.52], [12.71, 0.63, 27.14], [1.4, 5.14, 2.99], [1.38, 1.33, 3.94], [-0.03, 3.58, 4.82], [1.37, 5.84, 5.74], [1.36, 1.98, 6.69], [-0.06, 4.25, 7.62], [-0.08, 0.36, 8.5], [1.33, 2.65, 9.45], [-0.04, 4.93, 10.52], [-0.13, 0.98, 11.23], [1.29, 3.02, 12.3], [-0.0, 1.57, 14.27], [0.09, 5.5, 15.21], [1.48, 3.2, 16.15], [0.1, 1.0, 17.2], [0.09, 4.83, 18.05], [1.5, 2.59, 19.0], [0.07, 0.31, 19.95], [0.06, 4.19, 20.85], [1.46, 1.93, 21.76], [1.46, 5.8, 22.7], [0.03, 3.54, 23.64], [1.44, 1.3, 24.5], [1.42, 5.14, 25.46], [4.22, 5.15, 2.98], [4.21, 1.32, 3.94], [2.79, 3.57, 4.81], [4.19, 5.86, 5.74], [4.19, 1.97, 6.7], [2.76, 4.24, 7.58], [2.76, 0.37, 8.51], [4.16, 2.64, 9.47], [2.74, 4.9, 10.36], [2.77, 1.02, 11.22], [4.06, 3.33, 12.38], [2.84, 1.58, 14.26], [1.7, 5.49, 12.85], [4.36, 3.13, 16.19], [2.92, 0.97, 17.2], [2.92, 4.82, 18.06], [4.32, 2.57, 19.0], [2.9, 0.31, 19.95], [2.89, 4.19, 20.86], [4.29, 1.92, 21.77], [4.28, 5.81, 22.7], [2.86, 3.54, 23.64], [4.26, 1.3, 24.5], [4.25, 5.14, 25.46], [7.04, 5.15, 2.98], [7.03, 1.32, 3.93], [5.61, 3.57, 4.8], [7.01, 5.85, 5.73], [7.01, 1.97, 6.67], [5.57, 4.26, 7.57], [5.6, 0.36, 8.54], [6.96, 2.68, 9.4], [5.54, 4.88, 10.34], [5.59, 1.1, 11.31], [6.95, 3.32, 12.33], [5.43, 5.61, 12.99], [5.68, 1.58, 14.19], [5.87, 5.46, 15.53], [7.17, 3.17, 16.2], [5.77, 0.95, 17.17], [5.73, 4.81, 18.16], [7.15, 2.55, 19.0], [5.73, 0.3, 19.93], [5.71, 4.18, 20.88], [7.12, 1.92, 21.76], [7.1, 5.81, 22.71], [5.68, 3.54, 23.65], [7.09, 1.3, 24.5], [7.07, 5.14, 25.46], [9.88, 5.15, 2.98], [9.85, 1.32, 3.93], [8.44, 3.57, 4.8], [9.85, 5.86, 5.73], [9.83, 1.97, 6.68], [8.41, 4.25, 7.56], [8.4, 0.36, 8.51], [9.83, 2.66, 9.4], [8.39, 4.88, 10.3], [8.35, 1.21, 11.18], [9.82, 3.32, 12.28], [8.38, 5.59, 12.94], [8.49, 1.71, 14.21], [8.61, 5.48, 15.51], [9.98, 3.2, 16.2], [8.58, 0.92, 17.11], [8.56, 4.82, 18.16], [9.96, 2.56, 18.99], [8.54, 0.29, 19.9], [8.54, 4.18, 20.88], [9.93, 1.92, 21.76], [9.93, 5.81, 22.71], [8.5, 3.54, 23.65], [9.91, 1.29, 24.5], [9.9, 5.14, 25.46], [12.7, 5.15, 2.99], [12.68, 1.33, 3.94], [11.27, 3.57, 4.8], [12.67, 5.85, 5.75], [12.66, 1.98, 6.69], [11.25, 4.25, 7.56], [11.23, 0.37, 8.53], [12.64, 2.65, 9.47], [11.26, 4.89, 10.31], [11.14, 1.06, 11.31], [12.66, 3.27, 12.3], [11.28, 5.59, 12.92], [11.31, 1.74, 14.19], [11.42, 5.49, 15.5], [12.8, 3.22, 16.14], [11.4, 0.97, 17.16], [11.39, 4.82, 18.15], [12.78, 2.58, 18.99], [11.36, 0.3, 19.93], [11.36, 4.18, 20.88], [12.76, 1.93, 21.76], [12.76, 5.81, 22.7], [11.33, 3.54, 23.64], [12.74, 1.3, 24.5], [12.72, 5.14, 25.46], [3.07, 5.43, 15.18]]}, "notes_on_the_results": {"doubts": ["For Mg as an interstitial, or on a site beside an interstitial Al atom, at the boundary: at its highest point in either direction the two sides have sheared by 0.4 Å, which one defect couldn't do to a wide boundary, so that barrier may depend on the cell's width.", "For Mg as an interstitial, or on a site beside an interstitial Al atom, at the boundary: its highest hop along [1-10] moves 4 atoms at once, by 9.0 Å in all, in a cell only 9.4 Å wide, so its barrier may depend on that width.", "For Mg as an interstitial, or on a site beside an interstitial Al atom, at the boundary: its highest hop along [11-6] moves 3 atoms at once, by 7.6 Å in all, in a cell only 9.4 Å wide, so its barrier may depend on that width."]}, "run_times": ["search for forms and paths on the learned potential PET-MAD, 23 runs (107 to 151 atoms): 2 to 4,137 s each on 8 vCPUs (AMD EPYC, Intel Xeon).", "search for forms and paths on the learned potential PET-MAD, 2 runs (149 to 151 atoms): 2,469 to 7,505 s each on 16 vCPUs (AMD EPYC).", "force constants on the learned potential PET-MAD, from which DFT's optimiser starts, 24 runs (149 to 151 atoms): 42 to 181 s each on 8 vCPUs (AMD EPYC, Intel Xeon).", "r²SCAN relaxations of forms, paths and saddles in the DFT code, 33 runs (149 to 151 atoms): 7 to 127 s each on one H100.", "r²SCAN single point, with a search for lower electronic states, in the DFT code, 27 runs (107 to 151 atoms): 13 to 31 s each on one H100.", "PBEsol stresses of the perfect crystal, for its lattice, in the DFT code (1 atoms): 4 s on 16 vCPUs (AMD EPYC).", "PBEsol single point, with a search for lower electronic states, in the DFT code, 13 runs (107 to 151 atoms): 11 to 29 s each on one H100.", "RPBE stresses of the perfect crystal, for its lattice, in the DFT code (1 atoms): 4 s on 16 vCPUs (AMD EPYC).", "RPBE single point, with a search for lower electronic states, in the DFT code, 13 runs (107 to 151 atoms): 11 to 19 s each on one H100.", "r²SCAN single point, with a search for lower electronic states, in the DFT code, 2 runs (108 to 150 atoms): 56 to 175 s each on 16 vCPUs (AMD EPYC, Intel Xeon).", "PBEsol single point, with a search for lower electronic states, in the DFT code (150 atoms): 96 s on 16 vCPUs (AMD EPYC).", "RPBE single point, with a search for lower electronic states, in the DFT code (150 atoms): 98 s on 16 vCPUs (Intel Xeon).", "r²SCAN relaxations of forms, paths and saddles in the DFT code, 6 runs (107 to 108 atoms): 61 to 227 s each on 8 vCPUs (AMD EPYC, Intel Xeon).", "r²SCAN single point, with a search for lower electronic states, in the DFT code (108 atoms): 95 s on 8 vCPUs (AMD EPYC).", "PBEsol single point, with a search for lower electronic states, in the DFT code (108 atoms): 39 s on 8 vCPUs (AMD EPYC).", "RPBE single point, with a search for lower electronic states, in the DFT code (108 atoms): 50 s on 8 vCPUs (AMD EPYC)."]}